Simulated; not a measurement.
{"formula": "TaRhS4", "space_group": "Pmn2_1", "property": "Bader charges", "method": {"name": "r²SCAN+rVV10, with Bader's analysis of the density", "program": "our DFT code", "known_error": "In our tests on over 100 crystals, our DFT code's and VASP's mean charges of an element differed by 0.01 e in the median, and by about 0.3 e at most, in perchlorates, where our DFT code's match a calculation with all the electrons."}, "notes": ["Sites are numbered by element in the order of the structure's list, and are given only where an element's atoms differ by 0.05 e or more.", "A Bader charge is not an oxidation state: in a salt it's usually smaller, and in an alloy it also counts how the atoms share the space.", "Our own script averages the atoms' charges, and gives any maximum of the density on a bond between two like atoms of a non-metal or metalloid to those atoms.", "The values leave out spin–orbit coupling."], "caution": "The crystal's structure or ground state is in some doubt; see the notes after the results.", "values": {"mean_charges_e": {"Rh": 0.49, "Ta": 2.12, "S": -0.65}, "charges_of_unlike_sites_e": {"S1": -0.31, "S2": -0.77, "S3": -0.95, "S4": -0.77, "S5": -0.96, "S6": -0.58, "S7": -0.31, "S8": -0.58}, "mean_basin_volumes_Å3": {"Rh": 13.5, "Ta": 11.6, "S": 22.7}}, "structure": {"cell": {"a": 3.447, "b": 11.398, "c": 11.79}, "sites": [["Rh", "2a", 0, 0.0347, 0], ["Rh", "2a", 0, 0.2357, 0.498], ["Ta", "2a", 0, 0.5527, 1.001], ["Ta", "2a", 0, 0.7535, 0.4986], ["S", "2a", 0, 0.057, 0.3955], ["S", "2a", 0, 0.1907, 0.8635], ["S", "2a", 0, 0.3528, 0.1108], ["S", "2a", 0, 0.3907, 0.636], ["S", "2a", 0, 0.5535, 0.3899], ["S", "2a", 0, 0.7018, 0.8675], ["S", "2a", 0, 0.8563, 0.102], ["S", "2a", 0, 0.9039, 0.6311]], "relaxed_in": "r²SCAN+rVV10", "starting_structure": "a guess, made by putting other elements into another crystal's structure, and relaxing or resizing it with learned potentials"}, "ground_state": {"method": "r²SCAN+rVV10", "program": "our DFT code", "energy_above_hull_meV_per_atom": 0, "magnetic_order": "none"}, "notes_on_the_results": {"notes": ["The remaining notes are on the crystal's structure and ground state.", "At its size, the gap in r²SCAN+rVV10 is typically 20 to 40% too narrow, by our tests, and can be under half the real one."]}, "run_times": {"this_property": ["Our DFT code, r²SCAN+rVV10 single point with Bader charges (24 atoms, 96 k-points): 31 s on 16 vCPUs (AMD EPYC)."]}}